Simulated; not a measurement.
{"formula": "La3BiSn4O14", "space_group": "R-3m", "property": "phonon spectrum", "method": {"name": "harmonic phonons by finite displacements in r²SCAN", "program": "Our DFT code for the forces and phonopy 4.13 for the interpolation, with our own scripts for the force constants and sums", "known_error": "In our tests of r²SCAN, 11 of 136 crystals with a measured structure had an imaginary mode, and in 7 crystals whose lowest mode was at 20i to 73i cm⁻¹, VASP's lay within 9 cm⁻¹ of it."}, "notes": ["The force constants are from frozen waves at 4 distinct wavevectors, on a superlattice that is at least 15 Å across.", "The LO–TO splitting is from Born charges and ε∞ found by perturbation theory in our DFT code with r²SCAN.", "The zone's boundary is listed only where a wave doubles the cell.", "The dispersion's lines are in the reciprocal axes of the conventional cell, and run from Γ up to the wave that doubles the primitive cell. A point with * is interpolated, which is least sure for the lowest branches, and can make a real mode imaginary. At ζ = 0 the longitudinal modes have their shift for that direction.", "A negative frequency is an imaginary one.", "Wavevectors q are in the reciprocal axes of the conventional cell.", "The vibrations are calculated without spin–orbit coupling, which can shift them with such heavy atoms."], "caution": "Some of these results are doubtful; see the notes after them.", "values": {"has_imaginary_modes": true, "most_imaginary_frequency_cm-1": -66, "most_imaginary_at": "Γ", "highest_frequency_cm-1": 711, "optical_frequencies_at_gamma_cm-1": [-66, -66, 70, 92, 92, 98, 98, 103, 130, 133, 133, 151, 151, 154, 181, 181, 203, 205, 205, 217, 217, 228, 243, 249, 253, 253, 269, 276, 289, 289, 298, 306, 318, 318, 325, 325, 340, 340, 365, 367, 367, 377, 377, 387, 390, 390, 448, 479, 500, 500, 501, 502, 514, 514, 572, 574, 574, 644, 644, 646, 694, 694, 694], "frequencies_at_zone_boundary_cm-1": {"q = (1/2, 0, 1/2)": [-57, 35, 73, 76, 78, 78, 107, 115, 117, 121, 126, 133, 141, 154, 157, 165, 167, 168, 175, 183, 199, 208, 209, 216, 222, 230, 243, 249, 254, 264, 275, 280, 288, 290, 299, 300, 326, 327, 353, 359, 361, 368, 368, 376, 376, 379, 380, 392, 454, 456, 499, 500, 505, 513, 520, 531, 533, 569, 570, 618, 620, 630, 644, 700, 701, 708], "q = (0, 0, 3/2)": [-47, -47, 73, 73, 74, 83, 83, 108, 108, 132, 134, 134, 139, 145, 170, 170, 172, 181, 181, 182, 182, 185, 209, 209, 236, 240, 247, 252, 252, 275, 275, 276, 276, 298, 303, 303, 317, 339, 339, 359, 359, 371, 371, 376, 376, 385, 385, 390, 455, 459, 490, 501, 510, 510, 513, 532, 532, 571, 571, 617, 617, 634, 646, 701, 701, 708], "q = (0, 1/2, 1)": [-37, -17, 79, 89, 95, 95, 99, 99, 117, 128, 132, 138, 142, 158, 160, 165, 176, 179, 179, 182, 184, 196, 204, 214, 226, 228, 243, 244, 247, 252, 273, 286, 289, 290, 302, 309, 318, 343, 346, 349, 354, 361, 369, 371, 373, 386, 386, 393, 456, 457, 495, 503, 510, 514, 518, 520, 554, 554, 586, 587, 630, 631, 669, 675, 709, 709]}, "dispersion_cm-1": {"(ζ, 0, 0)": {"ζ = 0": [-66, -34, 0, 0, 0, 70, 92, 94, 98, 103, 106, 130, 133, 140, 151, 151, 154, 181, 185, 203, 205, 217, 217, 228, 230, 243, 249, 253, 253, 269, 276, 289, 289, 298, 306, 318, 323, 325, 325, 340, 365, 367, 367, 375, 377, 387, 390, 390, 448, 479, 484, 500, 500, 501, 502, 514, 514, 572, 574, 644, 644, 646, 647, 693, 694, 694], "ζ = 3/4*": [-52, 6, 68, 77, 78, 94, 102, 107, 114, 119, 130, 130, 136, 147, 153, 158, 172, 175, 181, 191, 201, 205, 205, 210, 228, 240, 240, 254, 260, 264, 275, 279, 286, 295, 295, 305, 313, 336, 348, 353, 359, 363, 369, 376, 378, 382, 384, 392, 453, 460, 496, 508, 508, 510, 514, 521, 530, 574, 579, 598, 622, 639, 654, 694, 702, 709], "ζ = 3/2": [-37, -17, 79, 89, 95, 95, 99, 99, 117, 128, 132, 138, 142, 158, 160, 165, 176, 179, 179, 182, 184, 196, 204, 214, 226, 228, 243, 244, 247, 252, 273, 286, 289, 290, 302, 309, 318, 343, 346, 349, 354, 361, 369, 371, 373, 386, 386, 393, 456, 457, 495, 503, 510, 514, 518, 520, 554, 554, 586, 587, 630, 631, 669, 675, 709, 709]}, "(ζ, ζ, 0)": {"ζ = 0": [-66, -34, 0, 0, 0, 70, 92, 94, 98, 103, 106, 130, 133, 140, 151, 151, 154, 181, 185, 203, 205, 217, 217, 228, 230, 243, 249, 253, 253, 269, 276, 289, 289, 298, 306, 318, 323, 325, 325, 340, 365, 367, 367, 375, 377, 387, 390, 390, 448, 479, 484, 500, 500, 501, 502, 514, 514, 572, 574, 644, 644, 646, 647, 693, 694, 694], "ζ = 1/3*": [-38, 12, 77, 91, 91, 93, 102, 108, 124, 126, 134, 135, 135, 139, 148, 160, 176, 183, 188, 191, 193, 199, 206, 209, 210, 234, 246, 248, 256, 257, 261, 281, 288, 297, 299, 304, 314, 342, 352, 358, 360, 366, 368, 369, 372, 380, 387, 390, 456, 456, 497, 506, 508, 513, 517, 527, 533, 577, 582, 595, 609, 634, 662, 687, 705, 711], "ζ = 1/2": [-37, -17, 79, 89, 95, 95, 99, 99, 117, 128, 132, 138, 142, 158, 160, 165, 176, 179, 179, 182, 184, 196, 204, 214, 226, 228, 243, 244, 247, 252, 273, 286, 289, 290, 302, 309, 318, 343, 346, 349, 354, 361, 369, 371, 373, 386, 386, 393, 456, 457, 495, 503, 510, 514, 518, 520, 554, 554, 586, 587, 630, 631, 669, 675, 709, 709]}, "(0, 0, ζ)": {"ζ = 0": [-66, -66, 0, 0, 0, 70, 92, 92, 98, 98, 106, 133, 133, 133, 151, 151, 154, 181, 181, 205, 205, 214, 217, 217, 243, 246, 253, 253, 267, 276, 289, 289, 298, 302, 308, 318, 318, 325, 325, 340, 340, 367, 367, 377, 377, 387, 390, 390, 448, 479, 480, 500, 500, 501, 502, 514, 514, 574, 574, 644, 644, 646, 652, 693, 694, 694], "ζ = 3/4*": [-57, -57, 45, 45, 72, 84, 94, 94, 101, 101, 128, 134, 134, 140, 150, 159, 159, 178, 178, 198, 198, 211, 216, 216, 240, 245, 256, 257, 257, 276, 277, 277, 284, 300, 302, 302, 313, 335, 335, 356, 356, 367, 367, 374, 374, 388, 389, 389, 450, 465, 492, 501, 506, 512, 512, 515, 515, 573, 573, 631, 631, 642, 646, 698, 698, 702], "ζ = 3/2": [-47, -47, 73, 73, 74, 83, 83, 108, 108, 132, 134, 134, 139, 145, 170, 170, 172, 181, 181, 182, 182, 185, 209, 209, 236, 240, 247, 252, 252, 275, 275, 276, 276, 298, 303, 303, 317, 339, 339, 359, 359, 371, 371, 376, 376, 385, 385, 390, 455, 459, 490, 501, 510, 510, 513, 532, 532, 571, 571, 617, 617, 634, 646, 701, 701, 708]}}, "density_of_states": {"bin_width_cm-1": 40, "percent_of_modes": [1, 3, 8, 9, 9, 7, 8, 8, 5, 11, 0, 3, 8, 2, 3, 4, 2, 4], "percent_imaginary": 2.3}, "mean_frequency_cm-1": null, "zero_point_energy_meV_per_atom": null, "vibrational_entropy_J_per_K_mol_atoms": null, "isochoric_heat_capacity_J_per_K_mol_atoms": null}, "structure": {"cell": {"a": 7.58, "c": 18.472}, "sites": [["La", "9d", 0.5, 0, 0.5], ["Bi", "3a", 0, 0, 0], ["Sn", "3b", 0, 0, 0.5], ["Sn", "9e", 0.5, 0, 0], ["O", "6c", 0, 0, 0.1237], ["O", "18h", 0.1369, 0.8631, 0.4435], ["O", "18h", 0.1366, 0.8634, 0.6931]], "relaxed_in": "r²SCAN", "starting_structure": "a guess, made by putting other elements into another crystal's structure, and relaxing or resizing it with learned potentials"}, "ground_state": {"method": "r²SCAN", "program": "our DFT code", "energy_above_hull_meV_per_atom": 2, "magnetic_order": "none"}, "notes_on_the_results": {"notes": ["There are imaginary modes at 4 of the 4 wavevectors that were calculated. The lowest calculated mode is 66i cm⁻¹ at Γ. It has 66% of its kinetic energy on Bi, 14% on O and 11% on La, and moves the atoms mostly perpendicular to c. Bi moves furthest. So the crystal would distort at 0 K, unless zero-point motion prevents it. Heat can make such a structure stable, which harmonic phonons can't show.", "The optical frequencies at Γ are without the shift of the longitudinal modes, which takes none above the highest.", "The sums over the modes don't count as values, since they need every mode to be real. With every imaginary mode, which is 2.3% of all, taken as a real one of the same size, the sums over the zone give a mean frequency of 319 cm⁻¹, a zero-point energy of 59.3 meV per atom, and at 298 K an entropy of 22.3 and a heat capacity of 20.0 J/(K·mol of atoms). The lowest gap in the spectrum runs from 393 to 448 cm⁻¹.", "The remaining notes are on the crystal's structure and ground state.", "Without spin–orbit coupling, a wide gap in r²SCAN of an oxide of Bi is typically within about 10% of the measured edge of absorption."]}, "run_times": {"this_property": ["Our DFT code, r²SCAN single point (22 atoms, 4×4×4 k-mesh): 16 s on 4 vCPUs (AMD EPYC).", "Our DFT code, r²SCAN single point, 70 runs: from 12 s (22 atoms, 4×4×4 k-mesh) to 43 s (44 atoms, 32 k-points) on 16 vCPUs (AMD EPYC), summing to 29 min.", "Our DFT code, r²SCAN DFPT permittivity and Born charges with their ground state (22 atoms, 3×3×3 k-mesh, further k-points of its own for the field's response): 17 s on 16 vCPUs (AMD EPYC).", "phonopy, phonon spectrum and thermal properties from given force constants (22 atoms): 5 s on 4 vCPUs (AMD EPYC).", "phonopy, phonon density of states from given force constants (22 atoms): 3 s on 4 vCPUs (AMD EPYC).", "phonopy, phonon dispersion from given force constants (22 atoms): 2 s on 4 vCPUs (AMD EPYC).", "Together these used 7.9 vCPU-hours."]}}